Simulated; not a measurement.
{"material": "I4/mmm BaO₂(001) on R-3 CaSnO₃(10-14)", "family": "junctions of semiconductors and insulators", "design": {"substrate": "CaSnO3 R-3", "film": "BaO2", "fit": 1}, "method": "One abrupt interface between two stoichiometric slabs in vacuum, at 0 K, with the film strained to the substrate. Indices are on the axes of each space group's standard setting. Each crystal was relaxed beforehand in r²SCAN+rVV10 in VASP. The learned potential PET-MAD ranked its faces and endings, and with D3 chose the arrangement, and but for magnetic metals and some other magnets set the film's thinning and inner displacements and each slab's far face, which DFT holds as they are. r²SCAN+rVV10 in our DFT code (PAW, 480 eV, dipole correction) relaxed up to 6 Å on each side of the interface, and the same atoms of each slab alone, for up to three pairs of endings. The values are those of the pair with the highest work of separation less the cost of its two cuts, which is the potential's less what the bare slabs gain in DFT. Band edges are those of the unstrained bulk crystals in HSE06, plus any spin–orbit shift from r²SCAN in VASP, lined up by the atoms' potentials in each slab's middle, and followed to the interface along any field there.", "check_against_measurements": {"summary": "The valence offsets were compared with published measurements on 103 pairs, whatever face was measured, and the conduction offsets on 40, many of them derived from measured gaps. They were 0.91 and 0.93 eV off (root mean square). Half of the valence offsets were within 0.38 eV, but 19 missed by over 1 eV, and the worst by 3.9 eV. Sorted afterwards, those with a face that is said to be made neutral by a partly filled plane, or with a warning of a field, did no better than predicting no change, and those with a gap of over 6 eV were about 1.2 eV off. The work and the dipole are unchecked. About a fifth of the library was added after this comparison: most of its magnets, ordered alloys and semimetals, every crystal of over 24 atoms, and those with Pr, Nd or a noble gas.", "properties": {"valence offset": {"bar": "missed, with a mean error in a change of 0.92 eV, against a bar of 0.35 and 1.76 for predicting no change", "least_change_taken_as_resolved": "0.95 eV"}, "conduction offset": {"bar": "missed, with a mean error in a change of 0.70 eV, against a bar of 0.35 and 1.42 for predicting no change", "least_change_taken_as_resolved": "0.95 eV"}}}, "known_limit": "Our DFT code often warns that a k-mesh, which is shifted off Γ, lacks the crystal's symmetry. For 107 bulk crystals with that warning, the HSE06 gaps were within 0.1 eV of VASP's. Its effect on the slabs is untested.", "warnings": ["Nothing tests how far the two crystals would react in time, or whether this interface could be grown. Other faces, endings or oxygen contents can give very different values."], "substrate": {"formula": "CaSnO3", "space_group": "R-3", "lattice_lengths_A": [5.504, 5.504, 15.254], "face": "(10-14)", "cells_in_the_ending": 1, "outer_planes_before_relaxing": "O, SnO₂ at 0.8 Å, Ca at 1.1 Å, CaSn at 1.5 Å", "on_the_relaxed_bare_face": "each element's outermost atom lies at a depth of 0.0 Å for O, 1.0 Å for Sn and 1.1 Å for Ca", "hse06_gap_eV": 4.8, "r2scan_rvv10_gap_without_spin_orbit_coupling_eV": 3.74, "spin_orbit_coupling_included": true, "bare_ionisation_energy_eV": 7.89, "bare_electron_affinity_eV": 3.09}, "film": {"formula": "BaO2", "space_group": "I4/mmm", "lattice_lengths_A": [3.79, 3.79, 6.813], "face": "(001)", "cells_in_the_ending": 1, "outer_planes_before_relaxing": "O, Ba at 0.7 Å, O at 1.5 Å", "on_the_relaxed_bare_face": "each element's outermost atom lies at a depth of 0.0 Å for O and 0.8 Å for Ba", "note": "The lattice lengths are the unstrained crystal's, and the bare levels the strained film's.", "hse06_gap_eV": 3.86, "r2scan_rvv10_gap_without_spin_orbit_coupling_eV": 2.68, "spin_orbit_coupling_included": true, "bare_ionisation_energy_eV": 5.6, "bare_electron_affinity_eV": 1.74}, "fit": "6 cells of BaO₂(001) on 2 of CaSnO₃(10-14), with [110] along [1-210], in 89.6 Å² and 248 atoms; the film is strained by +2.7% and +1.2% in the plane and −0.6% along its normal", "values": {"valence_offset_eV": 1.11, "conduction_offset_eV": 0.17, "work_of_separation_J_per_m2": 0.67, "shortest_distance_across_A": 2.36, "interface_dipole_eV": -1.18, "alignment": "staggered (type II), with the lower conduction edge in CaSnO₃ and the higher valence edge in BaO₂"}, "standard_errors": {}, "definitions": {"valence_offset_eV": "The film's valence edge less the substrate's.", "conduction_offset_eV": "The film's conduction edge less the substrate's.", "work_of_separation_J_per_m2": "The energy to part the interface into two relaxed slabs, with the film still strained.", "shortest_distance_across_A": "The shortest distance between an atom of the substrate and one of the film.", "interface_dipole_eV": "How far joining raises the film's levels against the substrate's, from where a common vacuum level puts them."}, "search": ["the learned potential PET-MAD, with D3's dispersion, relaxed 32 placings, and has a work of separation of 0.64 J/m² for this one", "CaSnO₃ ends, before relaxing and in one cell of its face, in O, SnO₂ at 0.8 Å, Ca at 1.1 Å, CaSn at 1.5 Å", "BaO₂ ends, before relaxing and in one cell of its face, in O, Ba at 0.7 Å, O at 1.5 Å"], "other_endings": [], "bonding": "shortest distance across 2.36 Å (O–Ca, the film's atom first); contacts within 1.17 times their covalent radii and 0.7 Å of both atoms' shortest: O–Ca 4.5 per nm² at 2.36–2.63 Å, Ba–O 8.9 per nm² at 2.65–3.01 Å, Ba–Sn 1.1 per nm² at 3.32 Å", "structure": {"cell_A": [[5.504, 0.0, 0.0], [0.0, 16.278, 0.0], [0.0, 0.0, 53.76]], "symbols": "O O O Sn Ca Ca Sn O O O O O O Sn Ca Ca Sn O O O O O O Sn Ca Ca Sn O O O O O O Sn Ca Ca Sn O O O O O O Sn Ca Ca Sn O O O O O O Sn Ca Ca Sn O O O O O O Sn Ca Ca Sn O O O O O O Sn Ca Ca Sn O O O O O O Sn Ca Ca Sn O O O O O O Sn Ca Ca Sn O O O O O O Sn Ca Ca Sn O O O O O O Sn Ca Ca Sn O O O O O O Sn Ca Ca Sn O O O O O O Sn Ca Ca Sn O O O O Ba O O Ba O O Ba O O Ba O O Ba O O Ba O O Ba O O Ba O O Ba O O Ba O O Ba O O Ba O O Ba O O Ba O O Ba O O Ba O O Ba O O Ba O O Ba O O Ba O O Ba O O Ba O O Ba O O Ba O O Ba O O Ba O O Ba O O Ba O O Ba O O Ba O O Ba O O Ba O O Ba O O Ba O O Ba O O Ba O", "substrate_atoms": 140, "positions_from_the_learned_potential_A": [[3.83, 0.21, 6.87], [5.06, 5.6, 7.49], [0.91, 1.28, 7.58], [5.43, 7.57, 7.84], [5.49, 3.33, 7.95], [2.92, 5.33, 8.25], [2.73, 0.9, 8.39], [1.75, 7.17, 8.72], [3.36, 2.91, 8.59], [4.33, 8.09, 9.49], [1.13, 4.16, 9.72], [2.09, 1.3, 10.39], [3.7, 5.09, 10.45], [2.74, 3.21, 10.66], [2.74, 7.13, 10.93], [0.01, 0.78, 11.19], [0.0, 4.69, 11.37], [4.54, 2.82, 11.58], [0.66, 6.6, 11.68], [1.63, 3.71, 12.33], [3.88, 7.91, 12.71], [4.84, 5.01, 13.37], [0.96, 0.67, 13.43], [0.0, 6.93, 13.66], [0.0, 2.7, 13.86], [2.75, 4.5, 14.16], [2.75, 0.27, 14.36], [1.79, 6.53, 14.59], [3.42, 2.19, 14.65], [4.38, 7.43, 15.31], [1.12, 3.49, 15.69], [2.09, 0.59, 16.35], [3.71, 4.39, 16.41], [2.75, 2.51, 16.64], [2.75, 6.43, 16.84], [0.0, 0.08, 17.14], [5.5, 3.99, 17.34], [4.54, 2.11, 17.57], [0.67, 5.91, 17.63], [1.63, 3.01, 18.29], [3.88, 7.21, 18.67], [4.84, 4.31, 19.33], [0.96, 8.11, 19.39], [0.0, 6.23, 19.62], [0.0, 2.01, 19.81], [2.75, 3.8, 20.12], [2.75, 7.71, 20.31], [1.79, 5.83, 20.54], [3.42, 1.5, 20.6], [4.38, 6.73, 21.26], [1.12, 2.8, 21.64], [2.1, 8.05, 22.28], [3.72, 3.67, 22.35], [2.75, 1.82, 22.63], [2.68, 5.66, 22.68], [5.48, 7.61, 22.96], [5.5, 3.27, 23.3], [4.56, 1.42, 23.55], [0.62, 5.2, 23.49], [1.64, 2.41, 24.29], [3.83, 6.52, 24.35], [4.82, 3.66, 25.33], [0.9, 7.46, 25.05], [5.4, 5.64, 25.4], [5.48, 1.36, 25.89], [2.76, 3.29, 26.17], [2.68, 7.05, 25.91], [1.63, 5.32, 26.41], [3.31, 0.96, 26.5], [4.3, 6.32, 26.98], [3.83, 8.35, 6.87], [5.06, 13.74, 7.49], [0.91, 9.42, 7.58], [5.43, 15.7, 7.84], [5.49, 11.47, 7.95], [2.92, 13.46, 8.25], [2.73, 9.04, 8.39], [1.75, 15.31, 8.72], [3.36, 11.05, 8.59], [4.33, 16.23, 9.49], [1.13, 12.3, 9.72], [2.09, 9.44, 10.39], [3.7, 13.23, 10.45], [2.74, 11.34, 10.66], [2.74, 15.27, 10.93], [0.01, 8.92, 11.19], [0.0, 12.83, 11.37], [4.54, 10.96, 11.58], [0.66, 14.74, 11.68], [1.63, 11.85, 12.33], [3.88, 16.05, 12.71], [4.84, 13.15, 13.37], [0.96, 8.81, 13.43], [0.0, 15.07, 13.66], [-0.0, 10.84, 13.86], [2.75, 12.63, 14.16], [2.75, 8.41, 14.36], [1.79, 14.67, 14.59], [3.42, 10.33, 14.65], [4.38, 15.57, 15.31], [1.12, 11.63, 15.69], [2.09, 8.73, 16.35], [3.71, 12.53, 16.41], [2.75, 10.65, 16.64], [2.75, 14.56, 16.84], [-0.0, 8.22, 17.14], [5.5, 12.13, 17.34], [4.54, 10.25, 17.57], [0.67, 14.05, 17.63], [1.63, 11.15, 18.29], [3.88, 15.35, 18.67], [4.84, 12.45, 19.33], [0.96, 16.25, 19.39], [0.0, 14.37, 19.62], [-0.0, 10.15, 19.81], [2.75, 11.94, 20.12], [2.75, 15.85, 20.31], [1.79, 13.97, 20.54], [3.42, 9.63, 20.6], [4.38, 14.87, 21.26], [1.12, 10.94, 21.64], [2.1, 16.18, 22.32], [3.74, 11.83, 22.42], [2.75, 9.97, 22.61], [2.77, 13.87, 22.79], [0.01, 15.68, 23.09], [0.02, 11.42, 23.36], [4.53, 9.58, 23.59], [0.7, 13.34, 23.63], [1.64, 10.47, 24.27], [3.98, 14.67, 24.54], [4.96, 11.73, 25.47], [1.02, 15.64, 25.37], [0.12, 13.72, 25.61], [5.39, 9.23, 25.88], [2.81, 11.21, 26.07], [2.9, 15.3, 26.15], [1.98, 13.38, 26.42], [3.19, 8.91, 26.35], [4.5, 14.45, 27.13], [0.33, 10.29, 46.89], [3.09, 10.29, 46.13], [0.34, 10.3, 45.39], [3.09, 10.3, 43.52], [0.33, 10.3, 42.78], [3.09, 10.3, 42.04], [0.34, 10.3, 40.15], [3.09, 10.3, 39.4], [0.34, 10.3, 38.66], [3.09, 10.3, 36.76], [0.34, 10.3, 36.02], [3.09, 10.3, 35.27], [0.34, 10.3, 33.37], [3.11, 10.33, 32.64], [0.36, 10.2, 31.92], [3.15, 10.47, 29.98], [0.4, 10.45, 29.45], [3.24, 10.51, 28.49], [0.33, 15.72, 46.89], [3.09, 15.72, 46.13], [0.34, 15.72, 45.39], [3.09, 15.73, 43.52], [0.33, 15.73, 42.78], [3.09, 15.73, 42.04], [0.34, 15.73, 40.15], [3.09, 15.73, 39.4], [0.34, 15.73, 38.66], [3.09, 15.73, 36.76], [0.34, 15.73, 36.02], [3.09, 15.73, 35.27], [0.34, 15.73, 33.37], [3.05, 15.68, 32.66], [0.22, 15.82, 31.9], [2.83, 15.51, 30.13], [0.16, 15.56, 29.26], [2.67, 15.71, 28.67], [3.09, 13.01, 46.89], [0.34, 13.01, 46.13], [3.09, 13.01, 45.39], [0.33, 13.02, 43.52], [3.09, 13.01, 42.78], [0.34, 13.02, 42.04], [3.09, 13.02, 40.15], [0.34, 13.02, 39.4], [3.09, 13.02, 38.66], [0.34, 13.02, 36.76], [3.09, 13.02, 36.02], [0.34, 13.02, 35.27], [3.09, 13.02, 33.37], [0.34, 13.04, 32.67], [3.09, 12.98, 31.9], [0.29, 13.01, 30.22], [3.15, 13.09, 29.2], [0.53, 12.92, 28.77], [0.33, 4.87, 46.89], [3.09, 4.87, 46.13], [0.34, 4.87, 45.39], [3.09, 4.88, 43.52], [0.33, 4.87, 42.78], [3.09, 4.88, 42.04], [0.34, 4.88, 40.15], [3.09, 4.88, 39.4], [0.34, 4.88, 38.66], [3.09, 4.88, 36.76], [0.34, 4.88, 36.02], [3.09, 4.88, 35.27], [0.34, 4.88, 33.37], [3.1, 4.86, 32.52], [0.34, 4.88, 31.87], [3.09, 4.85, 29.62], [0.31, 4.8, 28.86], [3.22, 4.09, 28.35], [3.09, 2.15, 46.89], [0.34, 2.15, 46.13], [3.09, 2.16, 45.39], [0.33, 2.16, 43.52], [3.09, 2.16, 42.78], [0.34, 2.16, 42.04], [3.09, 2.16, 40.15], [0.34, 2.17, 39.4], [3.09, 2.16, 38.66], [0.34, 2.16, 36.76], [3.09, 2.17, 36.02], [0.34, 2.16, 35.27], [3.09, 2.16, 33.37], [0.34, 2.17, 32.64], [3.08, 2.15, 31.9], [0.34, 2.11, 29.6], [3.04, 1.83, 29.35], [0.51, 2.01, 28.11], [3.09, 7.58, 46.89], [0.34, 7.58, 46.13], [3.09, 7.59, 45.39], [0.33, 7.59, 43.52], [3.09, 7.59, 42.78], [0.34, 7.59, 42.04], [3.09, 7.59, 40.15], [0.34, 7.59, 39.4], [3.09, 7.59, 38.66], [0.34, 7.59, 36.76], [3.09, 7.59, 36.02], [0.34, 7.59, 35.27], [3.09, 7.59, 33.37], [0.37, 7.56, 32.65], [3.13, 7.59, 31.88], [0.47, 7.71, 29.42], [3.21, 7.84, 29.09], [0.8, 8.28, 28.07]], "relaxed_positions_A": [[3.83, 0.21, 6.87], [5.06, 5.6, 7.49], [0.91, 1.28, 7.58], [5.43, 7.57, 7.84], [5.49, 3.33, 7.95], [2.92, 5.33, 8.25], [2.73, 0.9, 8.39], [1.75, 7.17, 8.72], [3.36, 2.91, 8.59], [4.33, 8.09, 9.49], [1.13, 4.16, 9.72], [2.09, 1.3, 10.39], [3.7, 5.09, 10.45], [2.74, 3.21, 10.66], [2.74, 7.13, 10.93], [0.01, 0.78, 11.19], [0.0, 4.69, 11.37], [4.54, 2.82, 11.58], [0.66, 6.6, 11.68], [1.63, 3.71, 12.33], [3.88, 7.91, 12.71], [4.84, 5.01, 13.37], [0.96, 0.67, 13.43], [0.0, 6.93, 13.66], [0.0, 2.7, 13.86], [2.75, 4.5, 14.16], [2.75, 0.27, 14.36], [1.79, 6.53, 14.59], [3.42, 2.19, 14.65], [4.38, 7.43, 15.31], [1.12, 3.49, 15.69], [2.09, 0.59, 16.35], [3.71, 4.39, 16.41], [2.75, 2.51, 16.64], [2.75, 6.43, 16.84], [0.0, 0.08, 17.14], [5.5, 3.99, 17.34], [4.54, 2.11, 17.57], [0.67, 5.91, 17.63], [1.63, 3.01, 18.29], [3.88, 7.21, 18.67], [4.84, 4.31, 19.33], [0.96, 8.11, 19.39], [0.0, 6.23, 19.62], [0.0, 2.01, 19.81], [2.75, 3.8, 20.12], [2.75, 7.71, 20.31], [1.79, 5.83, 20.54], [3.42, 1.5, 20.6], [4.38, 6.73, 21.26], [1.12, 2.8, 21.64], [2.1, 8.05, 22.28], [3.72, 3.68, 22.35], [2.75, 1.83, 22.63], [2.68, 5.67, 22.68], [5.48, 7.6, 22.96], [5.5, 3.28, 23.3], [4.56, 1.42, 23.54], [0.61, 5.21, 23.49], [1.64, 2.42, 24.28], [3.81, 6.52, 24.37], [4.81, 3.66, 25.32], [0.89, 7.46, 25.05], [5.39, 5.64, 25.4], [5.48, 1.36, 25.88], [2.76, 3.3, 26.18], [2.66, 7.06, 25.93], [1.62, 5.32, 26.4], [3.32, 0.97, 26.48], [4.28, 6.3, 26.98], [3.83, 8.35, 6.87], [5.06, 13.74, 7.49], [0.91, 9.42, 7.58], [5.43, 15.7, 7.84], [5.49, 11.47, 7.95], [2.92, 13.46, 8.25], [2.73, 9.04, 8.39], [1.75, 15.31, 8.72], [3.36, 11.05, 8.59], [4.33, 16.23, 9.49], [1.13, 12.3, 9.72], [2.09, 9.44, 10.39], [3.7, 13.23, 10.45], [2.74, 11.34, 10.66], [2.74, 15.27, 10.93], [0.01, 8.92, 11.19], [0.0, 12.83, 11.37], [4.54, 10.96, 11.58], [0.66, 14.74, 11.68], [1.63, 11.85, 12.33], [3.88, 16.05, 12.71], [4.84, 13.15, 13.37], [0.96, 8.81, 13.43], [0.0, 15.07, 13.66], [0.0, 10.84, 13.86], [2.75, 12.63, 14.16], [2.75, 8.41, 14.36], [1.79, 14.67, 14.59], [3.42, 10.33, 14.65], [4.38, 15.57, 15.31], [1.12, 11.63, 15.69], [2.09, 8.73, 16.35], [3.71, 12.53, 16.41], [2.75, 10.65, 16.64], [2.75, 14.56, 16.84], [0.0, 8.22, 17.14], [5.5, 12.13, 17.34], [4.54, 10.25, 17.57], [0.67, 14.05, 17.63], [1.63, 11.15, 18.29], [3.88, 15.35, 18.67], [4.84, 12.45, 19.33], [0.96, 16.25, 19.39], [0.0, 14.37, 19.62], [0.0, 10.15, 19.81], [2.75, 11.94, 20.12], [2.75, 15.85, 20.31], [1.79, 13.97, 20.54], [3.42, 9.63, 20.6], [4.38, 14.87, 21.26], [1.12, 10.94, 21.64], [2.1, 16.18, 22.32], [3.74, 11.84, 22.42], [2.75, 9.97, 22.6], [2.78, 13.87, 22.8], [0.01, 15.68, 23.1], [0.02, 11.42, 23.36], [4.53, 9.58, 23.57], [0.7, 13.34, 23.62], [1.64, 10.47, 24.26], [3.98, 14.68, 24.55], [4.96, 11.73, 25.46], [1.04, 15.64, 25.38], [0.12, 13.72, 25.61], [5.39, 9.24, 25.85], [2.81, 11.21, 26.06], [2.9, 15.29, 26.17], [1.98, 13.36, 26.41], [3.19, 8.91, 26.33], [4.51, 14.43, 27.12], [0.34, 10.27, 46.85], [3.09, 10.27, 46.09], [0.34, 10.28, 45.35], [3.09, 10.28, 43.48], [0.34, 10.28, 42.74], [3.1, 10.28, 42.0], [0.35, 10.28, 40.11], [3.1, 10.28, 39.36], [0.35, 10.28, 38.62], [3.1, 10.28, 36.72], [0.35, 10.28, 35.97], [3.1, 10.28, 35.23], [0.35, 10.28, 33.33], [3.12, 10.32, 32.59], [0.39, 10.16, 31.87], [3.16, 10.47, 29.93], [0.42, 10.42, 29.4], [3.24, 10.45, 28.45], [0.34, 15.7, 46.85], [3.09, 15.7, 46.09], [0.34, 15.7, 45.35], [3.09, 15.71, 43.48], [0.34, 15.7, 42.74], [3.1, 15.71, 42.0], [0.35, 15.71, 40.11], [3.1, 15.71, 39.36], [0.35, 15.71, 38.62], [3.1, 15.71, 36.72], [0.35, 15.71, 35.97], [3.1, 15.71, 35.23], [0.35, 15.71, 33.33], [3.05, 15.67, 32.62], [0.22, 15.82, 31.86], [2.81, 15.47, 30.04], [0.16, 15.55, 29.23], [2.66, 15.73, 28.59], [3.09, 12.98, 46.85], [0.34, 12.98, 46.09], [3.1, 12.99, 45.35], [0.34, 13.0, 43.48], [3.09, 12.99, 42.74], [0.35, 13.0, 42.0], [3.1, 12.99, 40.11], [0.35, 13.0, 39.36], [3.1, 13.0, 38.62], [0.35, 12.99, 36.72], [3.1, 13.0, 35.97], [0.35, 13.0, 35.23], [3.1, 12.99, 33.33], [0.35, 13.01, 32.63], [3.06, 12.97, 31.86], [0.26, 12.98, 30.15], [3.16, 13.05, 29.15], [0.56, 12.9, 28.71], [0.34, 4.85, 46.85], [3.09, 4.85, 46.09], [0.34, 4.85, 45.35], [3.09, 4.86, 43.48], [0.34, 4.85, 42.74], [3.1, 4.86, 42.0], [0.35, 4.86, 40.11], [3.1, 4.86, 39.36], [0.35, 4.86, 38.62], [3.1, 4.86, 36.72], [0.35, 4.86, 35.97], [3.1, 4.86, 35.23], [0.35, 4.86, 33.33], [3.11, 4.84, 32.48], [0.35, 4.86, 31.83], [3.1, 4.86, 29.63], [0.33, 4.8, 28.88], [3.19, 4.1, 28.36], [3.09, 2.13, 46.85], [0.34, 2.13, 46.09], [3.1, 2.14, 45.35], [0.34, 2.14, 43.48], [3.09, 2.14, 42.74], [0.35, 2.14, 42.0], [3.1, 2.14, 40.11], [0.35, 2.14, 39.36], [3.1, 2.14, 38.62], [0.35, 2.14, 36.72], [3.1, 2.14, 35.97], [0.35, 2.14, 35.23], [3.1, 2.14, 33.33], [0.35, 2.16, 32.59], [3.1, 2.14, 31.86], [0.34, 2.11, 29.59], [3.06, 1.83, 29.32], [0.49, 2.01, 28.11], [3.09, 7.56, 46.85], [0.34, 7.56, 46.09], [3.1, 7.56, 45.35], [0.34, 7.57, 43.48], [3.09, 7.57, 42.74], [0.35, 7.57, 42.0], [3.1, 7.57, 40.11], [0.35, 7.57, 39.36], [3.1, 7.57, 38.62], [0.35, 7.57, 36.72], [3.1, 7.57, 35.97], [0.35, 7.57, 35.23], [3.1, 7.57, 33.33], [0.39, 7.54, 32.61], [3.16, 7.57, 31.84], [0.5, 7.66, 29.42], [3.26, 7.78, 29.12], [0.87, 8.18, 28.06]], "largest_force_eV_per_A": 0.039}, "run_times": ["structure search with the learned potential PET-MAD and D3 (248 atoms): 920 s on 16 vCPUs (AMD EPYC).", "r²SCAN+rVV10 potentials and edges of a bulk crystal in our DFT code, 2 runs (3 to 10 atoms): 4 to 6 s each on 16 vCPUs (AMD EPYC, Intel Xeon).", "HSE06 band edges of a bulk crystal in our DFT code, 2 runs (3 to 10 atoms): 8 to 25 s each on 16 vCPUs (AMD EPYC, Intel Xeon).", "r²SCAN+rVV10 relaxation of a slab in our DFT code, 3 runs (108 to 248 atoms): 134 to 1,521 s each on 16 vCPUs (AMD EPYC).", "r²SCAN+rVV10 single point of a slab in our DFT code, 3 runs (108 to 248 atoms): 61 to 377 s each on 16 vCPUs (AMD EPYC)."]}